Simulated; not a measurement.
{"material": "Pm-3m YZn(110) on Pm-3m Mg₃NF₃(100)", "family": "metals on semiconductors and insulators", "design": {"substrate": "Mg3NF3", "film": "YZn", "fit": 1}, "method": "One abrupt interface between two stoichiometric slabs in vacuum, at 0 K, with the film strained to the substrate. Indices are on the axes of each space group's standard setting. Each crystal was relaxed beforehand in r²SCAN+rVV10 in VASP. The learned potential PET-MAD ranked its faces and endings, and with D3 chose the arrangement, and but for magnetic metals and some other magnets set the film's thinning and inner displacements and each slab's far face, which DFT holds as they are. r²SCAN+rVV10 in our DFT code (PAW, 480 eV, dipole correction) relaxed up to 6 Å on each side of the interface, and the same atoms of each slab alone, for up to three pairs of endings. The values are those of the pair with the highest work of separation less the cost of its two cuts, which is the potential's less what the bare slabs gain in DFT. Band edges are those of the unstrained bulk crystals in HSE06, plus any spin–orbit shift from r²SCAN in VASP, lined up by the atoms' potentials in each slab's middle, and followed to the interface along any field there.", "check_against_measurements": {"summary": "The barriers were compared with published measurements on 249 pairs, whatever face was measured and with a pair's two barriers related by its measured gap, and were 0.45 eV off for electrons and 0.53 for holes (root mean square), with the largest misses on wide gaps. Their differences between two substrates under one metal beat predicting none, though for electrons only narrowly without the gaps of over 5 eV, but those between two metals on one substrate didn't: they were 0.44 eV off against 0.38, though 70% of those measured at 0.2 eV or more had the right sign. The works were compared with those of 62 pairs, mostly from liquid drops on ceramics or glass and then raised by 28% (the median by which the solid metals' calculated surface energies exceed their liquids' measured surface tensions), and were 0.76 J/m² too high on average, most of all on nitrides, SiC and diamond, and their differences were worse than predicting none (1.04 against 0.54 J/m²). The dipole is unchecked. Where two metals' barriers were calculated to differ by 0.65 eV or more, the measured difference was typically a third of that, so a ranking of metals is the calculation's, and may not hold in real contacts. The 25 electron barriers that were calculated at 0.6 eV or less, with 1.5 eV or more for holes, were 0.5 eV too low on average. About a fifth of the library was added after this comparison: most of its magnets, ordered alloys and semimetals, every crystal of over 24 atoms, and those with Pr, Nd or a noble gas. Eleven electron barriers with those metals, seven of them Cr's, were then 0.77 eV off, or 0.43 without Cr on BN, which was 2.2 eV too low. Three more were stopped unfinished.", "properties": {"electron barrier": {"bar": "missed, with an error in a change of substrate of 0.63 eV, against a bar of 0.40 and 1.31 for predicting no change", "least_change_taken_as_resolved": "0.65 eV"}, "hole barrier": {"bar": "missed, with an error in a change of substrate of 0.80 eV, against a bar of 0.40 and 1.71 for predicting no change", "least_change_taken_as_resolved": "0.8 eV"}}, "failed": {"a barrier's change between two metals on one substrate": "an error of 0.44 eV, against a bar of 0.40 and 0.38 for predicting no change", "work of separation": "an error in a change of 1.04 J/m², against a bar of 0.45 and 0.54 for predicting no change"}}, "known_limit": "Against measurements of liquid metals on crystals with a gap, this method's works of separation did worse than predicting no change. They are those of ideal, clean faces, and can be many times the measured ones, above all on diamond, SiC and nitrides.", "warnings": ["Nothing tests how far the two crystals would react in time, or whether this interface could be grown. Other faces, endings or oxygen contents can give very different values."], "substrate": {"formula": "Mg3NF3", "space_group": "Pm-3m", "lattice_lengths_A": [4.181, 4.181, 4.181], "face": "(100)", "cells_in_the_ending": 1, "outer_planes_before_relaxing": "Mg₂NF, MgF₂ at 2.1 Å", "on_the_relaxed_bare_face": "each element's outermost atom lies at a depth of 0.0 Å for F, 0.2 Å for Mg and 0.2 Å for N", "hse06_gap_eV": 5.48, "r2scan_rvv10_gap_without_spin_orbit_coupling_eV": 4.52, "spin_orbit_coupling_included": false, "bare_ionisation_energy_eV": 6.04, "bare_electron_affinity_eV": 0.56}, "film": {"formula": "YZn", "space_group": "Pm-3m", "lattice_lengths_A": [3.553, 3.553, 3.553], "face": "(110)", "cells_in_the_ending": 1, "outer_planes_before_relaxing": "YZn, YZn at 2.5 Å", "on_the_relaxed_bare_face": "each element's outermost atom lies at a depth of 0.0 Å for Y and 0.1 Å for Zn", "note": "The lattice lengths are the unstrained crystal's, and the bare levels the strained film's.", "bare_work_function_eV": 3.74}, "fit": "6 cells of YZn(110) on 6 of Mg₃NF₃(100), with [1-12] along [010], in 104.9 Å² and 270 atoms; the film is strained by +1.9% and −3.9% in the plane and +0.8% along its normal", "values": {"electron_barrier_eV": 2.0, "hole_barrier_eV": 3.48, "work_of_separation_J_per_m2": 0.9, "shortest_distance_across_A": 2.36, "interface_dipole_eV": 1.18}, "standard_errors": {}, "definitions": {"electron_barrier_eV": "The substrate's conduction edge less the Fermi level.", "hole_barrier_eV": "The Fermi level less the substrate's valence edge.", "work_of_separation_J_per_m2": "The energy to part the interface into two relaxed slabs, with the film still strained.", "shortest_distance_across_A": "The shortest distance between an atom of the substrate and one of the film.", "interface_dipole_eV": "How far joining raises the film's levels against the substrate's, from where a common vacuum level puts them."}, "search": ["the learned potential PET-MAD, with D3's dispersion, relaxed 32 placings of 2 pairs of endings, and has a work of separation of 1.06 J/m² for this one", "Mg₃NF₃ ends, before relaxing and in one cell of its face, in Mg₂NF, MgF₂ at 2.1 Å", "YZn ends, before relaxing and in one cell of its face, in YZn, YZn at 2.5 Å"], "other_endings": ["in the same DFT with Mg₃NF₃ ending in MgF₂, Mg₂NF at 2.1 Å, which ranks 0.09 J/m² behind: electron barrier 2.05 eV, hole barrier 3.43 eV, dipole +1.85 eV and work of separation 0.81 J/m², with a bare ionisation energy of 5.32 eV for Mg₃NF₃ and Y–F nearest across (its joined cell's furthest atom, of Y, moved 1.09 Å)"], "bonding": "shortest distance across 2.36 Å (Y–N, the film's atom first); contacts within 1.17 times their covalent radii and 0.7 Å of both atoms' shortest: Y–N 3.8 per nm² at 2.36–2.47 Å, Y–F 1.9 per nm² at 2.70–2.79 Å, Zn–Mg 3.8 per nm² at 2.80–3.05 Å, Y–Mg 2.9 per nm² at 3.01–3.08 Å", "structure": {"cell_A": [[8.362, 0.0, 0.0], [0.0, 12.544, 0.0], [0.0, 0.0, 44.8]], "symbols": "Mg F F Mg Mg N F Mg F F Mg Mg N F Mg F F Mg Mg N F Mg F F Mg Mg N F Mg F F Mg Mg N F Mg F F Mg Mg N F Mg F F Mg Mg N F Mg F F Mg Mg N F Mg F F Mg Mg N F Mg F F Mg Mg N F Mg F F Mg Mg N F Mg F F Mg Mg N F Mg F F Mg Mg N F Mg F F Mg Mg N F Mg F F Mg Mg N F Mg F F Mg Mg N F Mg F F Mg Mg N F Mg F F Mg Mg N F Mg F F Mg Mg N F Mg F F Mg Mg N F Mg F F Mg Mg N F Mg F F Mg Mg N F Mg F F Mg Mg N F Mg F F Mg Mg N F Mg F F Mg Mg N F Mg F F Mg Mg N F Mg F F Mg Mg N F Mg F F Mg Mg N F Mg F F Mg Mg N F Mg F F Mg Mg N F Y Zn Y Zn Y Zn Y Zn Y Zn Y Zn Y Zn Y Zn Y Zn Y Zn Y Zn Y Zn Y Zn Y Zn Y Zn Y Zn Y Zn Y Zn Y Zn Y Zn Y Zn Y Zn Y Zn Y Zn Y Zn Y Zn Y Zn Y Zn Y Zn Y Zn", "substrate_atoms": 210, "positions_from_the_learned_potential_A": [[2.09, 2.09, 6.59], [2.08, 12.54, 6.52], [8.36, 2.09, 6.52], [8.36, 2.09, 8.61], [2.09, 12.54, 8.61], [2.09, 2.09, 8.64], [8.36, 12.54, 8.65], [2.09, 2.09, 10.73], [2.09, 12.54, 10.73], [8.36, 2.09, 10.73], [0.0, 2.09, 12.83], [2.09, 0.0, 12.83], [2.09, 2.09, 12.83], [0.0, 0.0, 12.83], [2.09, 2.09, 14.92], [2.09, 0.0, 14.92], [0.0, 2.09, 14.92], [0.0, 2.09, 17.01], [2.09, 0.0, 17.01], [2.09, 2.09, 17.01], [0.0, 0.0, 17.01], [2.09, 2.09, 19.1], [2.09, 0.0, 19.1], [0.0, 2.09, 19.1], [0.0, 2.09, 21.2], [2.09, 0.0, 21.2], [2.1, 2.1, 21.22], [0.0, 12.54, 21.23], [2.1, 2.12, 23.29], [2.11, 12.5, 23.32], [8.33, 2.1, 23.37], [0.07, 2.07, 25.51], [2.01, 0.06, 25.38], [2.12, 2.1, 25.33], [8.29, 12.51, 25.21], [2.09, 6.27, 6.59], [2.08, 4.18, 6.52], [8.36, 6.27, 6.52], [8.36, 6.27, 8.61], [2.09, 4.18, 8.61], [2.09, 6.27, 8.64], [8.36, 4.18, 8.65], [2.09, 6.27, 10.73], [2.09, 4.18, 10.73], [8.36, 6.27, 10.73], [0.0, 6.27, 12.83], [2.09, 4.18, 12.83], [2.09, 6.27, 12.83], [0.0, 4.18, 12.83], [2.09, 6.27, 14.92], [2.09, 4.18, 14.92], [0.0, 6.27, 14.92], [0.0, 6.27, 17.01], [2.09, 4.18, 17.01], [2.09, 6.27, 17.01], [0.0, 4.18, 17.01], [2.09, 6.27, 19.1], [2.09, 4.18, 19.1], [0.0, 6.27, 19.1], [0.02, 6.27, 21.15], [2.09, 4.19, 21.19], [2.09, 6.28, 21.19], [0.01, 4.17, 21.2], [2.04, 6.3, 23.29], [2.06, 4.25, 23.36], [0.06, 6.24, 23.29], [8.36, 6.4, 25.8], [2.2, 4.17, 25.47], [2.25, 6.3, 25.68], [0.11, 4.29, 25.74], [2.09, 10.45, 6.59], [2.08, 8.36, 6.52], [8.36, 10.45, 6.52], [8.36, 10.45, 8.61], [2.09, 8.36, 8.61], [2.09, 10.45, 8.64], [8.36, 8.36, 8.65], [2.09, 10.45, 10.73], [2.09, 8.36, 10.73], [8.36, 10.45, 10.73], [0.0, 10.45, 12.83], [2.09, 8.36, 12.83], [2.09, 10.45, 12.83], [0.0, 8.36, 12.83], [2.09, 10.45, 14.92], [2.09, 8.36, 14.92], [0.0, 10.45, 14.92], [0.0, 10.45, 17.01], [2.09, 8.36, 17.01], [2.09, 10.45, 17.01], [0.0, 8.36, 17.01], [2.09, 10.45, 19.1], [2.09, 8.36, 19.1], [0.0, 10.45, 19.1], [8.35, 10.46, 21.19], [2.09, 8.36, 21.18], [2.09, 10.45, 21.21], [8.36, 8.37, 21.2], [2.13, 10.45, 23.3], [2.1, 8.37, 23.38], [8.32, 10.47, 23.26], [8.29, 10.4, 25.21], [2.06, 8.39, 25.53], [1.95, 10.5, 25.56], [0.01, 8.31, 25.07], [6.27, 2.09, 6.59], [6.27, 12.54, 6.52], [4.18, 2.09, 6.52], [4.18, 2.09, 8.61], [6.27, 12.54, 8.61], [6.27, 2.09, 8.64], [4.18, 12.54, 8.65], [6.27, 2.09, 10.73], [6.27, 12.54, 10.73], [4.18, 2.09, 10.73], [4.18, 2.09, 12.83], [6.27, 0.0, 12.83], [6.27, 2.09, 12.83], [4.18, 0.0, 12.83], [6.27, 2.09, 14.92], [6.27, 0.0, 14.92], [4.18, 2.09, 14.92], [4.18, 2.09, 17.01], [6.27, 0.0, 17.01], [6.27, 2.09, 17.01], [4.18, 0.0, 17.01], [6.27, 2.09, 19.1], [6.27, 0.0, 19.1], [4.18, 2.09, 19.1], [4.19, 2.09, 21.21], [6.27, 0.01, 21.16], [6.28, 2.08, 21.22], [4.17, 0.0, 21.22], [6.29, 2.05, 23.35], [6.2, 12.54, 23.49], [4.25, 2.06, 23.36], [4.16, 2.16, 25.48], [6.3, 12.49, 25.72], [6.3, 2.17, 25.65], [4.18, 12.5, 25.72], [6.27, 6.27, 6.59], [6.27, 4.18, 6.52], [4.18, 6.27, 6.52], [4.18, 6.27, 8.61], [6.27, 4.18, 8.61], [6.27, 6.27, 8.64], [4.18, 4.18, 8.65], [6.27, 6.27, 10.73], [6.27, 4.18, 10.73], [4.18, 6.27, 10.73], [4.18, 6.27, 12.83], [6.27, 4.18, 12.83], [6.27, 6.27, 12.83], [4.18, 4.18, 12.83], [6.27, 6.27, 14.92], [6.27, 4.18, 14.92], [4.18, 6.27, 14.92], [4.18, 6.27, 17.01], [6.27, 4.18, 17.01], [6.27, 6.27, 17.01], [4.18, 4.18, 17.01], [6.27, 6.27, 19.1], [6.27, 4.18, 19.1], [4.18, 6.27, 19.1], [4.19, 6.27, 21.18], [6.28, 4.16, 21.17], [6.29, 6.25, 21.18], [4.19, 4.18, 21.23], [6.43, 6.19, 23.22], [6.37, 4.14, 23.34], [4.15, 6.28, 23.23], [4.27, 6.27, 25.17], [6.31, 4.27, 25.42], [6.3, 6.3, 25.32], [4.25, 4.22, 25.1], [6.27, 10.45, 6.59], [6.27, 8.36, 6.52], [4.18, 10.45, 6.52], [4.18, 10.45, 8.61], [6.27, 8.36, 8.61], [6.27, 10.45, 8.64], [4.18, 8.36, 8.65], [6.27, 10.45, 10.73], [6.27, 8.36, 10.73], [4.18, 10.45, 10.73], [4.18, 10.45, 12.83], [6.27, 8.36, 12.83], [6.27, 10.45, 12.83], [4.18, 8.36, 12.83], [6.27, 10.45, 14.92], [6.27, 8.36, 14.92], [4.18, 10.45, 14.92], [4.18, 10.45, 17.01], [6.27, 8.36, 17.01], [6.27, 10.45, 17.01], [4.18, 8.36, 17.01], [6.27, 10.45, 19.1], [6.27, 8.36, 19.1], [4.18, 10.45, 19.1], [4.17, 10.46, 21.16], [6.27, 8.37, 21.16], [6.25, 10.48, 21.2], [4.18, 8.37, 21.2], [6.16, 10.53, 23.28], [6.25, 8.38, 23.18], [4.15, 10.49, 23.44], [4.11, 10.39, 25.69], [6.24, 8.28, 25.08], [6.27, 10.27, 25.54], [4.16, 8.35, 25.19], [0.86, 4.45, 38.28], [3.65, 3.41, 38.23], [2.25, 2.37, 35.76], [2.26, 5.51, 35.82], [0.86, 4.46, 33.25], [3.64, 3.42, 33.25], [2.32, 2.34, 30.81], [2.17, 5.47, 30.73], [0.56, 4.27, 28.44], [3.38, 3.29, 28.23], [0.86, 10.73, 38.28], [3.65, 9.68, 38.23], [2.25, 8.64, 35.76], [2.26, 11.78, 35.82], [0.86, 10.74, 33.25], [3.64, 9.69, 33.25], [2.25, 8.56, 30.82], [2.29, 11.66, 30.69], [1.35, 10.65, 27.93], [3.76, 9.43, 28.53], [3.65, 6.54, 38.28], [6.44, 5.5, 38.23], [5.04, 4.46, 35.76], [5.04, 7.6, 35.82], [3.64, 6.55, 33.25], [6.43, 5.51, 33.25], [5.01, 4.58, 30.52], [5.03, 7.69, 30.07], [2.97, 6.46, 27.95], [6.32, 6.01, 28.05], [3.65, 0.27, 38.28], [6.44, 11.77, 38.23], [5.04, 10.73, 35.76], [5.04, 1.33, 35.82], [3.64, 0.28, 33.25], [6.43, 11.78, 33.25], [5.11, 10.74, 30.82], [5.18, 1.4, 30.72], [3.83, 0.23, 28.36], [6.77, 12.14, 28.48], [6.43, 8.64, 38.28], [0.86, 7.59, 38.23], [7.83, 6.55, 35.76], [7.83, 9.69, 35.82], [6.43, 8.65, 33.25], [0.86, 7.6, 33.25], [7.71, 6.62, 30.71], [7.92, 9.74, 30.49], [6.43, 9.5, 27.8], [0.46, 7.86, 28.39], [6.43, 2.36, 38.28], [0.86, 1.32, 38.23], [7.83, 0.28, 35.76], [7.83, 3.42, 35.82], [6.43, 2.37, 33.25], [0.86, 1.33, 33.25], [7.96, 0.3, 30.84], [7.73, 3.35, 30.83], [6.31, 2.36, 27.97], [0.91, 1.22, 28.31]], "relaxed_positions_A": [[2.09, 2.09, 6.59], [2.08, 12.54, 6.52], [8.36, 2.09, 6.52], [8.36, 2.09, 8.61], [2.09, 12.54, 8.61], [2.09, 2.09, 8.64], [8.36, 12.54, 8.65], [2.09, 2.09, 10.73], [2.09, 12.54, 10.73], [8.36, 2.09, 10.73], [0.0, 2.09, 12.83], [2.09, 0.0, 12.83], [2.09, 2.09, 12.83], [0.0, 0.0, 12.83], [2.09, 2.09, 14.92], [2.09, 0.0, 14.92], [0.0, 2.09, 14.92], [0.0, 2.09, 17.01], [2.09, 0.0, 17.01], [2.09, 2.09, 17.01], [0.0, 0.0, 17.01], [2.09, 2.09, 19.1], [2.09, 0.0, 19.1], [0.0, 2.09, 19.1], [-0.0, 2.09, 21.22], [2.09, -0.0, 21.21], [2.09, 2.1, 21.21], [0.0, 12.55, 21.22], [2.08, 2.12, 23.28], [2.1, 12.5, 23.3], [8.33, 2.1, 23.32], [0.08, 2.06, 25.56], [2.03, 0.07, 25.38], [2.11, 2.1, 25.29], [8.28, 12.52, 25.23], [2.09, 6.27, 6.59], [2.08, 4.18, 6.52], [8.36, 6.27, 6.52], [8.36, 6.27, 8.61], [2.09, 4.18, 8.61], [2.09, 6.27, 8.64], [8.36, 4.18, 8.65], [2.09, 6.27, 10.73], [2.09, 4.18, 10.73], [8.36, 6.27, 10.73], [0.0, 6.27, 12.83], [2.09, 4.18, 12.83], [2.09, 6.27, 12.83], [0.0, 4.18, 12.83], [2.09, 6.27, 14.92], [2.09, 4.18, 14.92], [0.0, 6.27, 14.92], [0.0, 6.27, 17.01], [2.09, 4.18, 17.01], [2.09, 6.27, 17.01], [0.0, 4.18, 17.01], [2.09, 6.27, 19.1], [2.09, 4.18, 19.1], [0.0, 6.27, 19.1], [0.02, 6.27, 21.17], [2.1, 4.2, 21.21], [2.1, 6.28, 21.19], [0.01, 4.18, 21.17], [2.04, 6.29, 23.32], [2.07, 4.25, 23.33], [0.06, 6.24, 23.24], [8.35, 6.41, 25.86], [2.19, 4.15, 25.47], [2.22, 6.29, 25.65], [0.1, 4.27, 25.82], [2.09, 10.45, 6.59], [2.08, 8.36, 6.52], [8.36, 10.45, 6.52], [8.36, 10.45, 8.61], [2.09, 8.36, 8.61], [2.09, 10.45, 8.64], [8.36, 8.36, 8.65], [2.09, 10.45, 10.73], [2.09, 8.36, 10.73], [8.36, 10.45, 10.73], [0.0, 10.45, 12.83], [2.09, 8.36, 12.83], [2.09, 10.45, 12.83], [0.0, 8.36, 12.83], [2.09, 10.45, 14.92], [2.09, 8.36, 14.92], [0.0, 10.45, 14.92], [0.0, 10.45, 17.01], [2.09, 8.36, 17.01], [2.09, 10.45, 17.01], [0.0, 8.36, 17.01], [2.09, 10.45, 19.1], [2.09, 8.36, 19.1], [0.0, 10.45, 19.1], [8.35, 10.46, 21.21], [2.09, 8.36, 21.2], [2.09, 10.45, 21.21], [8.36, 8.37, 21.19], [2.13, 10.45, 23.32], [2.09, 8.37, 23.35], [8.32, 10.47, 23.26], [8.29, 10.41, 25.21], [2.06, 8.39, 25.53], [1.96, 10.5, 25.54], [0.02, 8.32, 25.06], [6.27, 2.09, 6.59], [6.27, 12.54, 6.52], [4.18, 2.09, 6.52], [4.18, 2.09, 8.61], [6.27, 12.54, 8.61], [6.27, 2.09, 8.64], [4.18, 12.54, 8.65], [6.27, 2.09, 10.73], [6.27, 12.54, 10.73], [4.18, 2.09, 10.73], [4.18, 2.09, 12.83], [6.27, 0.0, 12.83], [6.27, 2.09, 12.83], [4.18, 0.0, 12.83], [6.27, 2.09, 14.92], [6.27, 0.0, 14.92], [4.18, 2.09, 14.92], [4.18, 2.09, 17.01], [6.27, 0.0, 17.01], [6.27, 2.09, 17.01], [4.18, 0.0, 17.01], [6.27, 2.09, 19.1], [6.27, 0.0, 19.1], [4.18, 2.09, 19.1], [4.19, 2.09, 21.23], [6.27, 0.01, 21.2], [6.28, 2.08, 21.21], [4.17, 0.0, 21.19], [6.3, 2.05, 23.37], [6.22, 12.54, 23.4], [4.25, 2.07, 23.33], [4.15, 2.14, 25.48], [6.3, 12.48, 25.79], [6.3, 2.16, 25.62], [4.16, 12.51, 25.7], [6.27, 6.27, 6.59], [6.27, 4.18, 6.52], [4.18, 6.27, 6.52], [4.18, 6.27, 8.61], [6.27, 4.18, 8.61], [6.27, 6.27, 8.64], [4.18, 4.18, 8.65], [6.27, 6.27, 10.73], [6.27, 4.18, 10.73], [4.18, 6.27, 10.73], [4.18, 6.27, 12.83], [6.27, 4.18, 12.83], [6.27, 6.27, 12.83], [4.18, 4.18, 12.83], [6.27, 6.27, 14.92], [6.27, 4.18, 14.92], [4.18, 6.27, 14.92], [4.18, 6.27, 17.01], [6.27, 4.18, 17.01], [6.27, 6.27, 17.01], [4.18, 4.18, 17.01], [6.27, 6.27, 19.1], [6.27, 4.18, 19.1], [4.18, 6.27, 19.1], [4.18, 6.27, 21.2], [6.28, 4.16, 21.19], [6.28, 6.26, 21.18], [4.19, 4.18, 21.22], [6.43, 6.2, 23.24], [6.36, 4.15, 23.33], [4.15, 6.27, 23.24], [4.27, 6.27, 25.19], [6.3, 4.26, 25.43], [6.31, 6.3, 25.32], [4.24, 4.21, 25.14], [6.27, 10.45, 6.59], [6.27, 8.36, 6.52], [4.18, 10.45, 6.52], [4.18, 10.45, 8.61], [6.27, 8.36, 8.61], [6.27, 10.45, 8.64], [4.18, 8.36, 8.65], [6.27, 10.45, 10.73], [6.27, 8.36, 10.73], [4.18, 10.45, 10.73], [4.18, 10.45, 12.83], [6.27, 8.36, 12.83], [6.27, 10.45, 12.83], [4.18, 8.36, 12.83], [6.27, 10.45, 14.92], [6.27, 8.36, 14.92], [4.18, 10.45, 14.92], [4.18, 10.45, 17.01], [6.27, 8.36, 17.01], [6.27, 10.45, 17.01], [4.18, 8.36, 17.01], [6.27, 10.45, 19.1], [6.27, 8.36, 19.1], [4.18, 10.45, 19.1], [4.17, 10.46, 21.19], [6.27, 8.37, 21.17], [6.25, 10.47, 21.2], [4.18, 8.37, 21.19], [6.15, 10.53, 23.31], [6.25, 8.38, 23.18], [4.14, 10.49, 23.36], [4.09, 10.38, 25.74], [6.24, 8.29, 25.1], [6.25, 10.3, 25.52], [4.15, 8.35, 25.17], [0.85, 4.42, 38.37], [3.64, 3.37, 38.32], [2.25, 2.33, 35.85], [2.25, 5.47, 35.91], [0.85, 4.43, 33.34], [3.64, 3.38, 33.34], [2.31, 2.29, 30.89], [2.16, 5.4, 30.77], [0.57, 4.21, 28.47], [3.4, 3.29, 28.28], [0.85, 10.69, 38.37], [3.64, 9.64, 38.32], [2.25, 8.6, 35.85], [2.25, 11.74, 35.91], [0.85, 10.7, 33.34], [3.64, 9.65, 33.34], [2.29, 8.51, 30.9], [2.26, 11.59, 30.77], [1.34, 10.63, 27.93], [3.72, 9.34, 28.52], [3.64, 6.51, 38.37], [6.43, 5.46, 38.32], [5.04, 4.42, 35.85], [5.04, 7.56, 35.91], [3.64, 6.52, 33.34], [6.43, 5.47, 33.34], [5.0, 4.58, 30.6], [5.07, 7.68, 30.04], [2.93, 6.44, 27.96], [6.27, 5.94, 28.15], [3.64, 0.23, 38.37], [6.43, 11.73, 38.32], [5.04, 10.7, 35.85], [5.04, 1.29, 35.91], [3.64, 0.24, 33.34], [6.43, 11.74, 33.34], [5.09, 10.72, 30.9], [5.21, 1.42, 30.77], [3.8, 0.24, 28.46], [6.74, 12.19, 28.55], [6.43, 8.6, 38.37], [0.85, 7.55, 38.32], [7.82, 6.51, 35.85], [7.82, 9.65, 35.91], [6.43, 8.61, 33.34], [0.85, 7.56, 33.34], [7.74, 6.58, 30.78], [7.93, 9.71, 30.5], [6.41, 9.59, 27.81], [0.43, 7.88, 28.43], [6.43, 2.32, 38.37], [0.85, 1.28, 38.32], [7.82, 0.24, 35.85], [7.82, 3.38, 35.91], [6.43, 2.34, 33.34], [0.85, 1.29, 33.34], [7.94, 0.22, 30.95], [7.72, 3.27, 30.89], [6.28, 2.39, 27.97], [0.82, 1.19, 28.4]], "largest_force_eV_per_A": 0.058}, "run_times": ["structure search with the learned potential PET-MAD and D3 (270 atoms): 563 s on 16 vCPUs (AMD EPYC).", "r²SCAN+rVV10 potentials and edges of a bulk crystal in our DFT code (7 atoms): 17 s on 16 vCPUs (Intel Xeon).", "HSE06 band edges of a bulk crystal in our DFT code (7 atoms): 4 s on 16 vCPUs (Intel Xeon).", "r²SCAN+rVV10 relaxation of a slab in our DFT code (270 atoms): 2,096 s on 16 vCPUs (AMD EPYC).", "r²SCAN+rVV10 single point of a slab in our DFT code, 2 runs (270 atoms): 451 to 484 s each on 60 vCPUs (AMD EPYC).", "r²SCAN+rVV10 relaxation of a slab in our DFT code, 4 runs (60 to 270 atoms): 37 to 1,194 s each on 16 vCPUs (AMD EPYC, Intel Xeon).", "r²SCAN+rVV10 single point of a slab in our DFT code, 3 runs (60 to 210 atoms): 78 to 289 s each on 16 vCPUs (AMD EPYC)."]}